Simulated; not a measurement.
{"formula": "Li2RaSe2", "space_group": "I4/mmm", "property": "band gap", "method": {"name": "HSE06, without phonons or spin–orbit coupling, but for the values that name the coupling", "program": "dft", "known_error": "In our tests on 150 semiconductors to which it gave 1 to 4 eV, HSE06 missed the measured gap by 0.3 eV on average, and was up to about 1 eV too narrow in ionic ones."}, "notes": ["The change that spin–orbit coupling makes to the gap is from HSE06 made self-consistent with it.", "In our tests on 16 gaps under 4 eV, HSE06 with the coupling was 0.2 eV narrower than measured on average, and it can be 1 eV narrower in an ionic crystal.", "The remaining notes are on the crystal's structure and ground state.", "Nearly all the compounds of Ra from which the hull is built are copies of like elements' compounds, so a missing competing phase is likelier than usual."], "structure": {"cell": {"a": 4.206, "c": 13.656}, "sites": [["Li", "4d", 0, 0.5, 0.25], ["Ra", "2a", 0, 0, 0], ["Se", "4e", 0, 0, 0.3594]], "relaxed_in": "r²SCAN", "starting_structure": "a guess, made by putting other elements into another crystal's structure, with its cell estimated from like compounds, by learned potentials and a fit to DFT's volumes"}, "values": {"band_gap_eV": 2.84, "gap_type": "direct", "valence_top_at": "Γ", "conduction_bottom_at": "Γ", "least_direct_gap_eV": 2.84, "band_gap_with_spin_orbit_eV": 2.73, "least_direct_gap_with_spin_orbit_eV": 2.73}, "ground_state": {"method": "r²SCAN", "program": "dft", "energy_above_hull_meV_per_atom": 10, "band_gap_eV": 2.42, "band_gap_with_spin_orbit_eV": 2.34, "magnetic_order": "none"}, "run_times": {"this_property": ["HSE06 single point, 2 runs (5 atoms): 6 s (32 k-points) and 17 s (72 k-points) on 16 vCPUs (Intel Xeon).", "HSE06+SOC single point (5 atoms, 32 k-points): 85 s on 16 vCPUs (Intel Xeon).", "Together these used 29 vCPU-minutes."]}}